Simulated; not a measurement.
{"formula": "Zr8Cu3Ag", "space_group": "P4/mmm", "property": "Bader charges", "method": {"name": "r²SCAN, with Bader's analysis of the density", "program": "our DFT code", "known_error": "In our tests on over 100 crystals, our DFT code's and VASP's mean charges of an element differed by 0.01 e in the median, and by about 0.3 e at most, in perchlorates, where our DFT code's match a calculation with all the electrons."}, "notes": ["A Bader charge is not an oxidation state: in a salt it's usually smaller, and in an alloy it also counts how the atoms share the space.", "Our own script averages the atoms' charges, and gives any maximum of the density on a bond between two like atoms of a non-metal or metalloid to those atoms.", "Electrons between the atoms, as in an electride, count as an atom's unless the density has a maximum there."], "caution": "Some of these results are doubtful; see the notes after them.", "structure": {"cell": {"a": 3.226, "c": 22.835}, "sites": [["Zr", "2g", 0, 0, 0.1695], ["Zr", "2g", 0, 0, 0.3193], ["Zr", "2h", 0.5, 0.5, 0.0751], ["Zr", "2h", 0.5, 0.5, 0.413], ["Cu", "1a", 0, 0, 0], ["Cu", "2h", 0.5, 0.5, 0.2448], ["Ag", "1b", 0, 0, 0.5]], "relaxed_in": "r²SCAN", "starting_structure": "a guess, made by putting other elements into another crystal's structure, and relaxing or resizing it with learned potentials"}, "values": {"mean_charges_e": {"Zr": null, "Cu": -1.27, "Ag": -1.16}, "mean_basin_volumes_Å3": {"Zr": 18.7, "Cu": 19.8, "Ag": 24.0}, "electrons_outside_the_atoms_per_formula_unit": null}, "ground_state": {"method": "r²SCAN", "program": "our DFT code", "energy_above_hull_meV_per_atom": 0, "magnetic_order": "none"}, "notes_on_the_results": {"notes": ["The density has maxima away from the nuclei, whose 0.92 electrons per formula unit belong to no atom.", "Some are so faint that a small change of the density could remove them. Zr has +0.73 e with them and about +0.62 without, so its charge is not settled."]}, "run_times": {"this_property": ["Our DFT code, r²SCAN single point with Bader charges (12 atoms, 484 k-points): 74 s on 4 vCPUs (AMD EPYC)."]}}